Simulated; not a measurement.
{"formula": "AgNb2F12", "space_group": "P-1", "property": "magnetic ground state among collinear orders", "method": {"name": "r²SCAN+rVV10", "program": "dft", "known_error": "On insulators without a U in our tests, it told rightly whether a magnet has a net moment or is an antiferromagnet in 124 of 135, missed measured ordered moments by 0.4 μB on average, and gave an order to 9 of 22 that really have none. Its competing phases and elements may have used one too. Put on one zero, their energies agreed within 0.13 meV per atom in nine of ten, but about one magnetic run in fifty ended in another state."}, "notes": ["The moments are spins alone, and a site's is that within a sphere whose radius is about 0.4 of its atom's shortest bond.", "A label such as F3 counts that element's sites, in the structure's order.", "Without a U, the gap in r²SCAN+rVV10 of a compound with moments on an open d shell can be several times too narrow."], "caution": "Some of these results are doubtful; see the notes after them.", "values": {"magnetic_order": "ferromagnetic", "kind_of_order_is_decided_in_this_method": false, "net_moment_μB_per_formula_unit": 1.0, "magnetisation_T": 0.056, "site_moments_μB": {"Ag": 0.62, "F3": 0.08, "F4": 0.09}, "list_of_orders": [{"order": "spins opposed in none of the Ag–Ag pairs at 4.97 Å, none at 5.42 Å and all at 8.81 Å", "energy_meV_per_magnetic_atom": 0.0}, {"order": "parallel spins", "energy_meV_per_magnetic_atom": 0}, {"order": "spins opposed in all of the Ag–Ag pairs at 4.97 Å, none at 5.42 Å and none at 8.81 Å", "energy_meV_per_magnetic_atom": 0.1}, {"order": "spins opposed in all of the Ag–Ag pairs at 4.97 Å, none at 5.42 Å and all at 8.81 Å", "energy_meV_per_magnetic_atom": 0.1}]}, "structure": {"cell": {"a": 4.973, "b": 5.422, "c": 8.81, "alpha": 76.46, "beta": 88.35, "gamma": 65.26}, "sites": [["Ag", "1a", 0, 0, 0], ["Nb", "2i", 0.2326, 0.5262, 0.7211], ["F", "2i", 0.1677, 0.2449, 0.2736], ["F", "2i", 0.1807, 0.2804, 0.6239], ["F", "2i", 0.1997, 0.2779, 0.9244], ["F", "2i", 0.2873, 0.7415, 0.8659], ["F", "2i", 0.2954, 0.7512, 0.5453], ["F", "2i", 0.3526, 0.6892, 0.2254]], "relaxed_in": "r²SCAN+rVV10", "starting_structure": "a guess, made by putting other elements into another crystal's structure, and relaxing or resizing it with learned potentials"}, "ground_state": {"method": "r²SCAN+rVV10", "program": "dft", "energy_above_hull_meV_per_atom": 0}, "notes_on_the_results": {"notes": ["By their coarse meshes of k-points, the list's energies can be several meV off.", "The lowest orders that were compared lie within 1 meV per magnetic atom of each other, so in this method the crystal would order only below about 10 K, if at all, unless other pairs of spins couple more strongly.", "The magnetic order is undecided, since the lowest states are too close to rank with confidence. One of them has opposed spins and no net moment, and the values are for another.", "This is the lowest state found from nine collinear starts. The list's distances and energies, per Ag, are from rougher runs with fewer k-points, on the structure relaxed from parallel spins. With the full k-points, and relaxed only where that promised a gain, the best other state lies within 0.1 meV per Ag of it. The list leaves out further states, from +0.6 up."]}}